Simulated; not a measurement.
{"material": "C2/c Bi₂Se₃O₁₀(100) on P4₂/nmc HfO₂(100)", "family": "junctions of semiconductors and insulators", "design": {"substrate": "HfO2 P4_2/nmc", "film": "Bi2Se3O10", "fit": 1}, "method": "One abrupt interface between two stoichiometric slabs in vacuum, at 0 K, with the film strained to the substrate. Indices are on the axes of each space group's standard setting. Each crystal was relaxed beforehand in r²SCAN+rVV10 in VASP. The learned potential PET-MAD ranked its faces and endings, and with D3 chose the arrangement, and but for magnetic metals and some other magnets set the film's thinning and inner displacements and each slab's far face, which DFT holds as they are. r²SCAN+rVV10 in our DFT code (PAW, 480 eV, dipole correction) relaxed up to 6 Å on each side of the interface, and the same atoms of each slab alone, for up to three pairs of endings. The values are those of the pair with the highest work of separation less the cost of its two cuts, which is the potential's less what the bare slabs gain in DFT. Band edges are those of the unstrained bulk crystals in HSE06, plus any spin–orbit shift, lined up by the atoms' potentials in each slab's middle, and followed to the interface along any field there. The spin–orbit shifts of Bi₂Se₃O₁₀ are HSE06's own, on that build. They're how far the whole zone's edges move, against the mean potential, when the coupling is turned on. The spin–orbit shifts of HfO₂ are from r²SCAN in VASP.", "check_against_measurements": {"summary": "The valence offsets were compared with published measurements on 103 pairs, whatever face was measured, and the conduction offsets on 40, many of them derived from measured gaps. They were 0.91 and 0.93 eV off (root mean square). Half of the valence offsets were within 0.38 eV, but 19 missed by over 1 eV, and the worst by 3.9 eV. Sorted afterwards, those with a face that is said to be made neutral by a partly filled plane, or with a warning of a field, did no better than predicting no change, and those with a gap of over 6 eV were about 1.2 eV off. The work and the dipole are unchecked. About a fifth of the library was added after this comparison: most of its magnets, ordered alloys and semimetals, every crystal of over 24 atoms, and those with Pr, Nd or a noble gas.", "properties": {"valence offset": {"bar": "missed, with a mean error in a change of 0.92 eV, against a bar of 0.35 and 1.76 for predicting no change", "least_change_taken_as_resolved": "0.95 eV"}, "conduction offset": {"bar": "missed, with a mean error in a change of 0.70 eV, against a bar of 0.35 and 1.42 for predicting no change", "least_change_taken_as_resolved": "0.95 eV"}}}, "known_limit": "Our DFT code often warns that a k-mesh, which is shifted off Γ, lacks the crystal's symmetry. For 107 bulk crystals with that warning, the HSE06 gaps were within 0.1 eV of VASP's. Its effect on the slabs is untested.", "warnings": ["Only those faces of Bi₂Se₃O₁₀ that have small cells were tried, so it may have one of lower energy.", "Nothing tests how far the two crystals would react in time, or whether this interface could be grown. Other faces, endings or oxygen contents can give very different values."], "caution": "Some of these results are doubtful; see the notes after them.", "substrate": {"formula": "HfO2", "space_group": "P4_2/nmc", "lattice_lengths_A": [3.564, 3.564, 5.152], "face": "(100)", "cells_in_the_ending": 1, "outer_planes_before_relaxing": "HfO₂, HfO₂ at 1.8 Å", "on_the_relaxed_bare_face": "each element's outermost atom lies at a depth of 0.0 Å for O and 0.3 Å for Hf", "hse06_gap_eV": 6.3, "r2scan_rvv10_gap_without_spin_orbit_coupling_eV": 5.16, "spin_orbit_coupling_included": true, "bare_ionisation_energy_eV": 7.19, "bare_electron_affinity_eV": 0.88}, "film": {"formula": "Bi2Se3O10", "space_group": "C2/c", "lattice_lengths_A": [15.754, 7.417, 8.029], "face": "(100)", "cells_in_the_ending": 1, "outer_planes_before_relaxing": "O, SeO at 1.2 Å, O at 1.6 Å, O at 2.7 Å (the cut goes through a plane of Se₂O₄, and leaves it partly filled, with SeO₂)", "on_the_relaxed_bare_face": "each element's outermost atom lies at a depth of 0.0 Å for O, 1.1 Å for Se and 3.6 Å for Bi", "note": "The lattice lengths are the unstrained crystal's, and the bare levels the strained film's.", "hse06_gap_eV": 4.45, "r2scan_rvv10_gap_without_spin_orbit_coupling_eV": 3.95, "spin_orbit_coupling_included": true, "bare_ionisation_energy_eV": 9.29, "bare_electron_affinity_eV": 4.84}, "fit": "2 cells of Bi₂Se₃O₁₀(100) on 6 of HfO₂(100), with [010] along [010], in 110.2 Å² and 378 atoms; the film is strained by −3.7% and −3.9% in the plane and +3.5% along its normal", "values": {"valence_offset_eV": -0.13, "conduction_offset_eV": -1.99, "work_of_separation_J_per_m2": 0.99, "shortest_distance_across_A": 1.79, "interface_dipole_eV": 1.97, "alignment": "between types I and II, as the two valence edges are nearly level"}, "standard_errors": {}, "definitions": {"valence_offset_eV": "The film's valence edge less the substrate's.", "conduction_offset_eV": "The film's conduction edge less the substrate's.", "work_of_separation_J_per_m2": "The energy to part the interface into two relaxed slabs, with the film still strained.", "shortest_distance_across_A": "The shortest distance between an atom of the substrate and one of the film.", "interface_dipole_eV": "How far joining raises the film's levels against the substrate's, from where a common vacuum level puts them."}, "search": ["the learned potential PET-MAD, with D3's dispersion, relaxed 32 placings, and has a work of separation of 1.01 J/m² for this one", "HfO₂ ends, before relaxing and in one cell of its face, in HfO₂, HfO₂ at 1.8 Å", "Bi₂Se₃O₁₀ ends, before relaxing and in one cell of its face, in O, SeO at 1.2 Å, O at 1.6 Å, O at 2.7 Å (the cut goes through a plane of Se₂O₄, and leaves it partly filled, with SeO₂)"], "other_endings": [], "bonding": "shortest distance across 1.79 Å (Se–O, the film's atom first); contacts within 1.17 times their covalent radii and 0.7 Å of both atoms' shortest: Se–O 1.8 per nm² at 1.79–1.83 Å, O–Hf 3.6 per nm² at 2.16–2.21 Å", "structure": {"cell_A": [[7.128, 0.0, 0.0], [0.0, 15.457, 0.0], [0.0, 0.0, 57.6]], "symbols": "Hf O O Hf O O Hf O O Hf O O Hf O O Hf O O Hf O O Hf O O Hf O O Hf O O Hf O O Hf O O Hf O O Hf O O Hf O O Hf O O Hf O O Hf O O Hf O O Hf O O Hf O O Hf O O Hf O O Hf O O Hf O O Hf O O Hf O O Hf O O Hf O O Hf O O Hf O O Hf O O Hf O O Hf O O Hf O O Hf O O Hf O O Hf O O Hf O O Hf O O Hf O O Hf O O Hf O O Hf O O Hf O O Hf O O Hf O O Hf O O Hf O O Hf O O Hf O O Hf O O Hf O O Hf O O Hf O O Hf O O Hf O O Hf O O Hf O O Hf O O Hf O O Hf O O Hf O O Hf O O Hf O O Hf O O O O Se O O Se Se O O Bi Bi O O O O O O O O Bi Bi O O Se Se O O O O Se Se O O O O Se Se O O Bi Bi O O O O O O O O Bi Bi O O Se Se O O O O Se Se O O O O Se Se O O Bi Bi O O O O O O O O Bi Bi O O Se Se O O Se O O O O Se O O Se Se O O Bi Bi O O O O O O O O Bi Bi O O Se Se O O O O Se Se O O O O Se Se O O Bi Bi O O O O O O O O Bi Bi O O Se Se O O O O Se Se O O O O Se Se O O Bi Bi O O O O O O O O Bi Bi O O Se Se O O Se O O", "substrate_atoms": 198, "positions_from_the_learned_potential_A": [[7.13, 2.05, 7.61], [1.78, 0.91, 7.27], [1.78, 3.34, 7.34], [1.78, 14.98, 8.88], [0.0, 0.69, 9.13], [7.13, 3.31, 9.17], [0.0, 2.52, 11.1], [1.78, 1.57, 11.09], [1.78, 4.14, 10.94], [1.78, 0.0, 12.78], [0.0, 1.04, 12.78], [0.0, 3.61, 12.78], [0.0, 2.58, 14.56], [1.78, 1.54, 14.56], [1.78, 4.11, 14.56], [1.78, 0.0, 16.34], [0.0, 1.04, 16.34], [0.0, 3.61, 16.34], [0.0, 2.58, 18.12], [1.78, 1.54, 18.12], [1.78, 4.11, 18.12], [1.78, 0.0, 19.91], [0.0, 1.04, 19.91], [0.0, 3.61, 19.91], [0.01, 2.56, 21.62], [1.78, 1.57, 21.59], [1.78, 4.13, 21.72], [1.79, 15.13, 23.7], [0.08, 0.85, 23.63], [7.07, 3.47, 23.47], [7.08, 2.29, 25.17], [1.89, 1.0, 25.52], [1.76, 3.51, 25.18], [7.13, 7.2, 7.61], [1.78, 6.06, 7.27], [1.78, 8.49, 7.34], [1.78, 4.68, 8.88], [0.0, 5.85, 9.13], [7.13, 8.47, 9.17], [0.0, 7.67, 11.1], [1.78, 6.72, 11.09], [1.78, 9.29, 10.94], [1.78, 5.15, 12.78], [0.0, 6.19, 12.78], [0.0, 8.77, 12.78], [0.0, 7.73, 14.56], [1.78, 6.69, 14.56], [1.78, 9.27, 14.56], [1.78, 5.15, 16.34], [0.0, 6.19, 16.34], [0.0, 8.77, 16.34], [0.0, 7.73, 18.12], [1.78, 6.69, 18.12], [1.78, 9.27, 18.12], [1.78, 5.15, 19.91], [0.0, 6.19, 19.91], [0.0, 8.77, 19.91], [0.01, 7.68, 21.63], [1.78, 6.71, 21.62], [1.79, 9.3, 21.68], [1.78, 4.88, 23.69], [7.08, 6.01, 23.49], [0.1, 8.63, 23.49], [7.06, 7.36, 25.11], [1.79, 6.35, 25.2], [1.6, 8.9, 25.46], [7.13, 12.35, 7.61], [1.78, 11.22, 7.27], [1.78, 13.65, 7.34], [1.78, 9.83, 8.88], [0.0, 11.0, 9.13], [7.13, 13.62, 9.17], [0.0, 12.83, 11.1], [1.78, 11.87, 11.09], [1.78, 14.44, 10.94], [1.78, 10.3, 12.78], [0.0, 11.34, 12.78], [0.0, 13.92, 12.78], [0.0, 12.88, 14.56], [1.78, 11.84, 14.56], [1.78, 14.42, 14.56], [1.78, 10.3, 16.34], [0.0, 11.34, 16.34], [0.0, 13.92, 16.34], [0.0, 12.88, 18.12], [1.78, 11.84, 18.12], [1.78, 14.42, 18.12], [1.78, 10.3, 19.91], [0.0, 11.34, 19.91], [0.0, 13.92, 19.91], [7.12, 12.85, 21.61], [1.78, 11.84, 21.73], [1.78, 14.42, 21.73], [1.77, 10.1, 23.61], [7.06, 11.18, 23.53], [7.08, 13.75, 23.48], [7.12, 12.55, 25.09], [1.84, 11.46, 25.18], [1.75, 13.84, 25.23], [3.56, 2.05, 7.61], [5.35, 0.91, 7.27], [5.35, 3.34, 7.34], [5.35, 14.98, 8.88], [3.57, 0.69, 9.13], [3.56, 3.31, 9.17], [3.57, 2.52, 11.1], [5.35, 1.57, 11.09], [5.34, 4.14, 10.94], [5.35, 0.0, 12.78], [3.56, 1.04, 12.78], [3.56, 3.61, 12.78], [3.56, 2.58, 14.56], [5.35, 1.54, 14.56], [5.35, 4.11, 14.56], [5.35, 0.0, 16.34], [3.56, 1.04, 16.34], [3.56, 3.61, 16.34], [3.56, 2.58, 18.12], [5.35, 1.54, 18.12], [5.35, 4.11, 18.12], [5.35, 0.0, 19.91], [3.56, 1.04, 19.91], [3.56, 3.61, 19.91], [3.57, 2.54, 21.63], [5.36, 1.58, 21.67], [5.34, 4.17, 21.7], [5.36, 15.18, 23.75], [3.52, 0.87, 23.55], [3.62, 3.49, 23.47], [3.65, 2.29, 25.12], [5.34, 1.09, 25.31], [5.38, 3.55, 25.36], [3.56, 7.2, 7.61], [5.35, 6.06, 7.27], [5.35, 8.49, 7.34], [5.35, 4.68, 8.88], [3.57, 5.85, 9.13], [3.56, 8.47, 9.17], [3.57, 7.67, 11.1], [5.35, 6.72, 11.09], [5.34, 9.29, 10.94], [5.35, 5.15, 12.78], [3.56, 6.19, 12.78], [3.56, 8.77, 12.78], [3.56, 7.73, 14.56], [5.35, 6.69, 14.56], [5.35, 9.27, 14.56], [5.35, 5.15, 16.34], [3.56, 6.19, 16.34], [3.56, 8.77, 16.34], [3.56, 7.73, 18.12], [5.35, 6.69, 18.12], [5.35, 9.27, 18.12], [5.35, 5.15, 19.91], [3.56, 6.19, 19.91], [3.56, 8.77, 19.91], [3.56, 7.69, 21.65], [5.35, 6.77, 21.55], [5.32, 9.32, 21.77], [5.35, 4.82, 23.72], [3.62, 6.02, 23.47], [3.42, 8.63, 23.56], [3.64, 7.34, 25.13], [5.33, 6.2, 25.4], [5.35, 8.67, 25.24], [3.56, 12.35, 7.61], [5.35, 11.22, 7.27], [5.35, 13.65, 7.34], [5.35, 9.83, 8.88], [3.57, 11.0, 9.13], [3.56, 13.62, 9.17], [3.57, 12.83, 11.1], [5.35, 11.87, 11.09], [5.34, 14.44, 10.94], [5.35, 10.3, 12.78], [3.56, 11.34, 12.78], [3.56, 13.92, 12.78], [3.56, 12.88, 14.56], [5.35, 11.84, 14.56], [5.35, 14.42, 14.56], [5.35, 10.3, 16.34], [3.56, 11.34, 16.34], [3.56, 13.92, 16.34], [3.56, 12.88, 18.12], [5.35, 11.84, 18.12], [5.35, 14.42, 18.12], [5.35, 10.3, 19.91], [3.56, 11.34, 19.91], [3.56, 13.92, 19.91], [3.58, 12.84, 21.61], [5.35, 11.9, 21.53], [5.35, 14.47, 21.71], [5.34, 9.99, 23.75], [3.64, 11.2, 23.44], [3.61, 13.78, 23.46], [3.6, 12.55, 25.03], [5.31, 11.39, 25.4], [5.37, 13.86, 25.33], [4.53, 11.26, 50.33], [6.48, 13.13, 49.78], [5.83, 11.67, 49.47], [6.91, 10.43, 49.25], [5.37, 11.71, 47.79], [2.38, 10.62, 47.95], [1.1, 14.38, 47.88], [2.71, 12.27, 47.74], [0.49, 8.18, 48.13], [4.43, 13.58, 47.01], [6.32, 9.69, 47.02], [3.53, 9.72, 47.07], [7.08, 13.68, 46.8], [2.32, 14.67, 46.61], [1.18, 10.56, 46.64], [4.68, 7.65, 45.34], [6.34, 11.45, 45.17], [3.9, 12.48, 45.23], [0.05, 8.5, 45.12], [2.73, 8.84, 45.07], [0.96, 12.79, 44.95], [4.52, 10.04, 44.39], [6.37, 13.9, 44.11], [4.97, 11.64, 44.14], [5.98, 7.82, 44.13], [2.03, 10.69, 43.58], [1.89, 14.55, 43.58], [3.71, 8.23, 42.48], [0.2, 12.09, 42.48], [2.8, 14.62, 42.21], [1.11, 10.76, 42.2], [0.21, 9.42, 41.94], [3.71, 13.29, 41.94], [1.89, 6.97, 40.83], [2.02, 10.83, 40.82], [6.06, 13.62, 40.34], [4.97, 9.76, 40.34], [6.43, 7.53, 40.31], [4.6, 11.39, 40.31], [1.0, 8.72, 39.42], [2.9, 12.59, 39.41], [0.15, 12.93, 39.34], [3.76, 9.06, 39.34], [6.2, 9.85, 39.07], [4.83, 13.71, 39.06], [1.27, 10.73, 37.83], [2.64, 14.59, 37.83], [0.19, 7.65, 37.55], [3.71, 11.52, 37.56], [6.47, 11.85, 37.47], [4.57, 7.99, 37.47], [1.04, 13.04, 36.59], [2.87, 9.18, 36.58], [1.41, 14.68, 36.55], [2.5, 10.82, 36.55], [5.59, 13.61, 36.06], [5.45, 9.75, 36.07], [0.15, 11.15, 34.96], [3.76, 7.28, 34.96], [6.37, 9.82, 34.69], [4.67, 13.68, 34.69], [3.77, 12.34, 34.42], [0.15, 8.49, 34.42], [5.45, 9.89, 33.31], [5.58, 13.76, 33.31], [2.51, 8.94, 32.75], [1.5, 12.73, 32.72], [2.97, 10.52, 32.42], [1.12, 14.38, 32.74], [4.75, 11.76, 31.81], [6.51, 7.78, 31.94], [3.55, 8.04, 31.71], [0.3, 12.07, 31.71], [2.8, 12.89, 31.53], [1.14, 9.09, 31.69], [5.08, 13.49, 30.05], [6.39, 10.03, 30.12], [3.98, 10.75, 29.75], [0.32, 14.56, 30.05], [3.0, 7.01, 29.9], [1.28, 10.87, 29.82], [4.83, 8.23, 29.34], [7.08, 12.42, 28.51], [5.14, 9.84, 28.92], [6.34, 13.88, 28.91], [1.85, 8.75, 29.08], [1.24, 10.42, 27.48], [1.64, 8.81, 27.29], [0.32, 7.77, 27.23], [3.13, 7.97, 27.14], [4.53, 3.53, 50.33], [6.48, 5.4, 49.78], [5.83, 3.95, 49.47], [6.91, 2.7, 49.25], [5.37, 3.99, 47.79], [2.38, 2.9, 47.95], [1.1, 6.66, 47.88], [2.71, 4.54, 47.74], [0.49, 0.45, 48.13], [4.43, 5.85, 47.01], [6.32, 1.96, 47.02], [3.53, 1.99, 47.07], [7.08, 5.96, 46.8], [2.32, 6.94, 46.61], [1.18, 2.83, 46.64], [4.68, 15.38, 45.34], [6.34, 3.72, 45.17], [3.9, 4.75, 45.23], [0.05, 0.77, 45.12], [2.73, 1.11, 45.07], [0.96, 5.06, 44.95], [4.52, 2.31, 44.39], [6.37, 6.17, 44.11], [4.97, 3.91, 44.14], [5.98, 0.09, 44.13], [2.03, 2.96, 43.58], [1.89, 6.82, 43.58], [3.71, 0.5, 42.48], [0.2, 4.36, 42.48], [2.8, 6.89, 42.21], [1.11, 3.03, 42.2], [0.21, 1.69, 41.94], [3.71, 5.56, 41.94], [1.89, 14.69, 40.83], [2.02, 3.11, 40.82], [6.06, 5.89, 40.34], [4.97, 2.03, 40.34], [6.43, 15.26, 40.31], [4.6, 3.67, 40.31], [1.0, 0.99, 39.42], [2.9, 4.86, 39.41], [0.15, 5.2, 39.34], [3.76, 1.33, 39.34], [6.2, 2.13, 39.07], [4.83, 5.99, 39.06], [1.27, 3.0, 37.83], [2.64, 6.86, 37.83], [0.19, 15.38, 37.55], [3.71, 3.79, 37.56], [6.47, 4.12, 37.47], [4.57, 0.26, 37.47], [1.04, 5.32, 36.59], [2.87, 1.45, 36.58], [1.41, 6.95, 36.55], [2.5, 3.09, 36.55], [5.59, 5.88, 36.06], [5.45, 2.02, 36.07], [0.15, 3.42, 34.96], [3.76, 15.01, 34.96], [6.37, 2.09, 34.69], [4.67, 5.95, 34.69], [3.77, 4.61, 34.42], [0.15, 0.76, 34.42], [5.45, 2.16, 33.31], [5.58, 6.03, 33.31], [2.55, 1.2, 32.87], [1.49, 5.07, 32.9], [2.87, 2.84, 32.62], [1.08, 6.71, 32.83], [4.71, 4.0, 31.95], [6.51, 0.07, 31.94], [3.64, 0.45, 31.8], [0.26, 4.3, 31.99], [2.72, 5.18, 31.61], [1.19, 1.32, 31.75], [5.11, 5.77, 30.31], [6.33, 2.23, 30.38], [3.95, 3.09, 29.96], [0.37, 6.7, 30.15], [2.91, 14.87, 29.91], [1.23, 3.18, 30.24], [4.72, 0.6, 29.23], [7.0, 4.47, 28.84], [5.14, 2.23, 29.07], [6.34, 6.0, 29.08], [1.86, 1.28, 29.15], [0.37, 1.79, 27.25], [1.92, 1.1, 27.38], [2.33, 14.96, 27.55], [3.21, 2.18, 27.22]], "relaxed_positions_A": [[7.13, 2.05, 7.61], [1.78, 0.91, 7.27], [1.78, 3.34, 7.34], [1.78, 14.98, 8.88], [0.0, 0.69, 9.13], [7.13, 3.31, 9.17], [0.0, 2.52, 11.1], [1.78, 1.57, 11.09], [1.78, 4.14, 10.94], [1.78, 0.0, 12.78], [0.0, 1.04, 12.78], [0.0, 3.61, 12.78], [0.0, 2.58, 14.56], [1.78, 1.54, 14.56], [1.78, 4.11, 14.56], [1.78, 0.0, 16.34], [0.0, 1.04, 16.34], [0.0, 3.61, 16.34], [0.0, 2.58, 18.12], [1.78, 1.54, 18.12], [1.78, 4.11, 18.12], [1.78, 0.0, 19.91], [0.0, 1.04, 19.91], [0.0, 3.61, 19.91], [0.01, 2.55, 21.62], [1.78, 1.55, 21.61], [1.78, 4.12, 21.72], [1.79, 15.12, 23.68], [0.1, 0.86, 23.63], [7.06, 3.47, 23.48], [7.07, 2.29, 25.16], [1.89, 0.99, 25.54], [1.76, 3.5, 25.18], [7.13, 7.2, 7.61], [1.78, 6.06, 7.27], [1.78, 8.49, 7.34], [1.78, 4.68, 8.88], [0.0, 5.85, 9.13], [7.13, 8.47, 9.17], [0.0, 7.67, 11.1], [1.78, 6.72, 11.09], [1.78, 9.29, 10.94], [1.78, 5.15, 12.78], [0.0, 6.19, 12.78], [0.0, 8.77, 12.78], [0.0, 7.73, 14.56], [1.78, 6.69, 14.56], [1.78, 9.27, 14.56], [1.78, 5.15, 16.34], [0.0, 6.19, 16.34], [0.0, 8.77, 16.34], [0.0, 7.73, 18.12], [1.78, 6.69, 18.12], [1.78, 9.27, 18.12], [1.78, 5.15, 19.91], [0.0, 6.19, 19.91], [0.0, 8.77, 19.91], [0.01, 7.68, 21.63], [1.78, 6.7, 21.63], [1.79, 9.28, 21.67], [1.78, 4.87, 23.68], [7.08, 6.01, 23.48], [0.11, 8.63, 23.5], [7.06, 7.36, 25.1], [1.79, 6.34, 25.21], [1.61, 8.89, 25.48], [7.13, 12.35, 7.61], [1.78, 11.22, 7.27], [1.78, 13.65, 7.34], [1.78, 9.83, 8.88], [0.0, 11.0, 9.13], [7.13, 13.62, 9.17], [0.0, 12.83, 11.1], [1.78, 11.87, 11.09], [1.78, 14.44, 10.94], [1.78, 10.3, 12.78], [0.0, 11.34, 12.78], [0.0, 13.92, 12.78], [0.0, 12.88, 14.56], [1.78, 11.84, 14.56], [1.78, 14.42, 14.56], [1.78, 10.3, 16.34], [0.0, 11.34, 16.34], [0.0, 13.92, 16.34], [0.0, 12.88, 18.12], [1.78, 11.84, 18.12], [1.78, 14.42, 18.12], [1.78, 10.3, 19.91], [0.0, 11.34, 19.91], [0.0, 13.92, 19.91], [7.11, 12.85, 21.6], [1.78, 11.81, 21.77], [1.78, 14.4, 21.73], [1.78, 10.14, 23.55], [7.05, 11.19, 23.51], [7.08, 13.77, 23.47], [7.12, 12.55, 25.06], [1.84, 11.45, 25.16], [1.74, 13.84, 25.22], [3.56, 2.05, 7.61], [5.35, 0.91, 7.27], [5.35, 3.34, 7.34], [5.35, 14.98, 8.88], [3.57, 0.69, 9.13], [3.56, 3.31, 9.17], [3.57, 2.52, 11.1], [5.35, 1.57, 11.09], [5.34, 4.14, 10.94], [5.35, 0.0, 12.78], [3.56, 1.04, 12.78], [3.56, 3.61, 12.78], [3.56, 2.58, 14.56], [5.35, 1.54, 14.56], [5.35, 4.11, 14.56], [5.35, 0.0, 16.34], [3.56, 1.04, 16.34], [3.56, 3.61, 16.34], [3.56, 2.58, 18.12], [5.35, 1.54, 18.12], [5.35, 4.11, 18.12], [5.35, 0.0, 19.91], [3.56, 1.04, 19.91], [3.56, 3.61, 19.91], [3.56, 2.54, 21.63], [5.36, 1.56, 21.69], [5.35, 4.15, 21.7], [5.36, 15.18, 23.74], [3.5, 0.88, 23.55], [3.62, 3.5, 23.48], [3.66, 2.29, 25.11], [5.34, 1.09, 25.3], [5.37, 3.55, 25.36], [3.56, 7.2, 7.61], [5.35, 6.06, 7.27], [5.35, 8.49, 7.34], [5.35, 4.68, 8.88], [3.57, 5.85, 9.13], [3.56, 8.47, 9.17], [3.57, 7.67, 11.1], [5.35, 6.72, 11.09], [5.34, 9.29, 10.94], [5.35, 5.15, 12.78], [3.56, 6.19, 12.78], [3.56, 8.77, 12.78], [3.56, 7.73, 14.56], [5.35, 6.69, 14.56], [5.35, 9.27, 14.56], [5.35, 5.15, 16.34], [3.56, 6.19, 16.34], [3.56, 8.77, 16.34], [3.56, 7.73, 18.12], [5.35, 6.69, 18.12], [5.35, 9.27, 18.12], [5.35, 5.15, 19.91], [3.56, 6.19, 19.91], [3.56, 8.77, 19.91], [3.56, 7.68, 21.64], [5.35, 6.76, 21.57], [5.32, 9.3, 21.77], [5.35, 4.83, 23.71], [3.61, 6.03, 23.46], [3.41, 8.64, 23.56], [3.63, 7.35, 25.12], [5.32, 6.2, 25.39], [5.35, 8.66, 25.24], [3.56, 12.35, 7.61], [5.35, 11.22, 7.27], [5.35, 13.65, 7.34], [5.35, 9.83, 8.88], [3.57, 11.0, 9.13], [3.56, 13.62, 9.17], [3.57, 12.83, 11.1], [5.35, 11.87, 11.09], [5.34, 14.44, 10.94], [5.35, 10.3, 12.78], [3.56, 11.34, 12.78], [3.56, 13.92, 12.78], [3.56, 12.88, 14.56], [5.35, 11.84, 14.56], [5.35, 14.42, 14.56], [5.35, 10.3, 16.34], [3.56, 11.34, 16.34], [3.56, 13.92, 16.34], [3.56, 12.88, 18.12], [5.35, 11.84, 18.12], [5.35, 14.42, 18.12], [5.35, 10.3, 19.91], [3.56, 11.34, 19.91], [3.56, 13.92, 19.91], [3.58, 12.83, 21.61], [5.35, 11.89, 21.53], [5.35, 14.45, 21.71], [5.35, 9.99, 23.75], [3.66, 11.2, 23.43], [3.62, 13.79, 23.47], [3.6, 12.54, 25.01], [5.31, 11.39, 25.4], [5.37, 13.86, 25.32], [4.52, 11.24, 50.33], [6.47, 13.11, 49.78], [5.82, 11.66, 49.47], [6.9, 10.41, 49.25], [5.36, 11.7, 47.79], [2.37, 10.61, 47.95], [1.09, 14.37, 47.88], [2.7, 12.25, 47.74], [0.48, 8.17, 48.13], [4.42, 13.56, 47.01], [6.31, 9.68, 47.02], [3.52, 9.7, 47.07], [7.07, 13.67, 46.8], [2.31, 14.65, 46.61], [1.17, 10.54, 46.64], [4.67, 7.64, 45.34], [6.33, 11.44, 45.17], [3.89, 12.46, 45.23], [0.04, 8.48, 45.11], [2.72, 8.82, 45.07], [0.96, 12.78, 44.95], [4.51, 10.02, 44.39], [6.36, 13.88, 44.11], [4.96, 11.62, 44.14], [5.97, 7.8, 44.13], [2.02, 10.67, 43.58], [1.88, 14.54, 43.58], [3.7, 8.21, 42.48], [0.19, 12.07, 42.48], [2.8, 14.61, 42.21], [1.1, 10.74, 42.2], [0.2, 9.4, 41.94], [3.7, 13.27, 41.94], [1.88, 6.95, 40.83], [2.01, 10.82, 40.82], [6.05, 13.61, 40.34], [4.96, 9.74, 40.34], [6.42, 7.52, 40.31], [4.59, 11.38, 40.31], [0.99, 8.71, 39.42], [2.89, 12.58, 39.41], [0.14, 12.91, 39.34], [3.75, 9.04, 39.34], [6.19, 9.84, 39.07], [4.83, 13.7, 39.06], [1.26, 10.71, 37.83], [2.63, 14.57, 37.83], [0.19, 7.64, 37.55], [3.7, 11.5, 37.55], [6.46, 11.84, 37.47], [4.56, 7.97, 37.47], [1.03, 13.03, 36.59], [2.86, 9.17, 36.58], [1.4, 14.67, 36.55], [2.49, 10.8, 36.55], [5.58, 13.6, 36.06], [5.44, 9.73, 36.07], [0.14, 11.14, 34.96], [3.75, 7.27, 34.96], [6.36, 9.8, 34.69], [4.66, 13.67, 34.69], [3.76, 12.33, 34.42], [0.14, 8.47, 34.42], [5.44, 9.88, 33.31], [5.57, 13.74, 33.3], [2.5, 8.93, 32.73], [1.49, 12.71, 32.72], [2.97, 10.5, 32.38], [1.11, 14.37, 32.76], [4.75, 11.75, 31.76], [6.5, 7.75, 31.9], [3.52, 8.0, 31.69], [0.29, 12.07, 31.71], [2.8, 12.88, 31.52], [1.12, 9.09, 31.7], [5.09, 13.49, 30.07], [6.39, 10.03, 30.12], [4.0, 10.77, 29.68], [0.31, 14.57, 30.05], [3.0, 7.02, 29.82], [1.29, 10.86, 29.81], [4.85, 8.22, 29.36], [7.08, 12.4, 28.56], [5.18, 9.82, 28.9], [6.34, 13.87, 28.92], [1.84, 8.75, 29.09], [1.25, 10.42, 27.5], [1.63, 8.8, 27.27], [0.31, 7.76, 27.24], [3.13, 7.96, 27.17], [4.52, 3.51, 50.33], [6.47, 5.38, 49.78], [5.82, 3.93, 49.47], [6.9, 2.68, 49.25], [5.36, 3.97, 47.79], [2.37, 2.88, 47.95], [1.09, 6.64, 47.88], [2.7, 4.52, 47.74], [0.48, 0.44, 48.13], [4.42, 5.84, 47.01], [6.31, 1.95, 47.02], [3.52, 1.97, 47.07], [7.07, 5.94, 46.8], [2.31, 6.93, 46.61], [1.17, 2.81, 46.64], [4.67, 15.36, 45.34], [6.33, 3.71, 45.17], [3.89, 4.73, 45.23], [0.04, 0.75, 45.11], [2.72, 1.09, 45.07], [0.96, 5.05, 44.95], [4.51, 2.3, 44.39], [6.36, 6.15, 44.11], [4.96, 3.89, 44.14], [5.97, 0.07, 44.13], [2.02, 2.94, 43.58], [1.88, 6.81, 43.58], [3.7, 0.48, 42.48], [0.19, 4.34, 42.48], [2.8, 6.88, 42.21], [1.1, 3.01, 42.2], [0.2, 1.67, 41.94], [3.7, 5.54, 41.94], [1.88, 14.68, 40.83], [2.01, 3.09, 40.82], [6.05, 5.88, 40.34], [4.96, 2.02, 40.34], [6.42, 15.24, 40.31], [4.59, 3.65, 40.31], [0.99, 0.98, 39.42], [2.89, 4.85, 39.41], [0.14, 5.18, 39.34], [3.75, 1.31, 39.34], [6.19, 2.11, 39.07], [4.83, 5.97, 39.06], [1.26, 2.98, 37.83], [2.63, 6.84, 37.83], [0.19, 15.37, 37.55], [3.7, 3.78, 37.55], [6.46, 4.11, 37.47], [4.56, 0.24, 37.47], [1.03, 5.3, 36.59], [2.86, 1.44, 36.58], [1.4, 6.94, 36.55], [2.49, 3.08, 36.55], [5.58, 5.87, 36.06], [5.44, 2.01, 36.07], [0.14, 3.41, 34.96], [3.75, 15.0, 34.96], [6.36, 2.07, 34.69], [4.66, 5.94, 34.69], [3.76, 4.6, 34.42], [0.14, 0.74, 34.42], [5.44, 2.15, 33.31], [5.57, 6.02, 33.3], [2.54, 1.19, 32.87], [1.49, 5.06, 32.88], [2.87, 2.83, 32.62], [1.06, 6.69, 32.83], [4.7, 4.0, 31.91], [6.51, 0.05, 31.93], [3.64, 0.43, 31.82], [0.26, 4.29, 31.98], [2.71, 5.17, 31.6], [1.18, 1.31, 31.75], [5.12, 5.75, 30.29], [6.32, 2.23, 30.38], [3.96, 3.08, 29.93], [0.37, 6.68, 30.12], [2.9, 14.89, 29.89], [1.23, 3.16, 30.21], [4.73, 0.58, 29.24], [7.01, 4.45, 28.82], [5.14, 2.22, 29.05], [6.34, 5.97, 29.05], [1.87, 1.27, 29.15], [0.38, 1.8, 27.27], [1.92, 1.1, 27.37], [2.31, 14.94, 27.58], [3.23, 2.17, 27.23]], "largest_force_eV_per_A": 0.021}, "notes_on_the_results": {"warnings": ["Bi₂Se₃O₁₀'s bare levels, and so the dipole, are those of its partly filled plane, and may be far from a real surface's. So may the line-up, where the crystals hardly bond.", "The joined cell has rearranged, moving an atom of O in Bi₂Se₃O₁₀ by 2.2 Å, and another search could end elsewhere.", "Alone, the slab of Bi₂Se₃O₁₀ has rearranged, moving an atom of O by 2.3 Å, much as in the joined cell. Its bare levels are that slab's, and the work is measured against it.", "The comparison with measurements had no search of the whole zone, and took every spin–orbit shift from r²SCAN, so it doesn't test how the edges of Bi₂Se₃O₁₀ are found here."]}, "run_times": ["structure search with the learned potential PET-MAD and D3 (378 atoms): 3,049 s on 16 vCPUs (AMD EPYC).", "r²SCAN+rVV10 potentials and edges of a bulk crystal in our DFT code, 2 runs (6 to 30 atoms): 4 to 12 s each on 16 vCPUs (AMD EPYC).", "HSE06 band edges of a bulk crystal in our DFT code (6 atoms): 7 s on 16 vCPUs (AMD EPYC).", "HSE06 band edges of a bulk crystal in our DFT code (30 atoms): 10 s on 60 vCPUs (AMD EPYC).", "r²SCAN+rVV10 relaxation of a slab in our DFT code, 4 runs (180 to 378 atoms): 267 to 4,289 s each on 16 vCPUs (AMD EPYC).", "r²SCAN+rVV10 single point of a slab in our DFT code (378 atoms): 620 s on 60 vCPUs (Intel Xeon).", "r²SCAN+rVV10 single point of a slab in our DFT code, 2 runs (180 to 198 atoms): 245 to 358 s each on 16 vCPUs (AMD EPYC).", "HSE06 band edges of HfO₂, at listed points and over the zone, in our DFT code (6 atoms): 7 s on 16 vCPUs (AMD EPYC).", "HSE06 band edges of Bi₂Se₃O₁₀, at listed points and over the zone, in our DFT code (30 atoms): 31 s on 16 vCPUs (Intel Xeon).", "HSE06 band edges of Bi₂Se₃O₁₀ over the zone, without and with spin–orbit coupling, each started from r²SCAN, in our DFT code (30 atoms): 659 s on 16 vCPUs (Intel Xeon)."]}